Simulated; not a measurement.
{"series": "The 180° wall on (11-20), the armchair inversion boundary, in bulk MgS that is strained across its polar axis", "what_changes": "the biaxial strain", "about": "These values are gathered from the members' own records, and the series may have further members that aren't given here. A pair of members is compared in the methods that have both. The methods disagree on it if two put it in opposite orders, each by more than any stated margin, and it's otherwise too close to tell if one is within that margin. Signs are counted likewise. A percentage is null where the mean size is within the margin. Agreement between methods doesn't show that they're right.", "quantities": [{"quantity": "the wall's energy, in mJ/m²", "methods_and_checks": ["Plane-wave PAW DFT at 0 K in the DFT code. r²SCAN+rVV10, r²SCAN and PBEsol each have their own structures, and the LDA and HSE06 are single points on the first's, scaled to their own lattices. No directly measured wall energy was found to check these against."], "members": [{"member": "−3%", "r²SCAN+rVV10": 137.1, "r²SCAN": 124.9, "PBEsol": 121.2, "LDA": 134.5, "HSE06": 114.8}, {"member": "0%", "r²SCAN+rVV10": 106.3, "r²SCAN": 97.1, "PBEsol": 94.4, "LDA": 105.2, "HSE06": 89.7}], "agreement": {"margin": 2.0, "all methods": {"on_each_member's_sign": {"agree": 2, "disagree": 0}, "on_each_pair's_order": {"agree": 1, "disagree": 0}}, "r²SCAN against r²SCAN+rVV10": {"on_each_member's_sign": {"agree": 2, "disagree": 0}, "on_each_pair's_order": {"agree": 1, "disagree": 0}, "mean_difference": -10.7, "mean_absolute_difference_as_percent_of_the_mean_size": 8.8, "mean_absolute_difference_in_changes_between_members_as_percent_of_their_mean_size": 9.7}, "PBEsol against r²SCAN+rVV10": {"on_each_member's_sign": {"agree": 2, "disagree": 0}, "on_each_pair's_order": {"agree": 1, "disagree": 0}, "mean_difference": -13.9, "mean_absolute_difference_as_percent_of_the_mean_size": 11.4, "mean_absolute_difference_in_changes_between_members_as_percent_of_their_mean_size": 13.0}, "LDA against r²SCAN+rVV10": {"on_each_member's_sign": {"agree": 2, "disagree": 0}, "on_each_pair's_order": {"agree": 1, "disagree": 0}, "mean_difference": -1.85, "mean_absolute_difference_as_percent_of_the_mean_size": 1.5, "mean_absolute_difference_in_changes_between_members_as_percent_of_their_mean_size": 4.9}, "HSE06 against r²SCAN+rVV10": {"on_each_member's_sign": {"agree": 2, "disagree": 0}, "on_each_pair's_order": {"agree": 1, "disagree": 0}, "mean_difference": -19.4, "mean_absolute_difference_as_percent_of_the_mean_size": 16.0, "mean_absolute_difference_in_changes_between_members_as_percent_of_their_mean_size": 18.5}}}, {"quantity": "the barrier to one step of the whole wall, in mJ/m²", "methods_and_checks": ["Plane-wave PAW DFT at 0 K in the DFT code. r²SCAN+rVV10, r²SCAN and PBEsol each have their own structures, and the LDA and HSE06 are single points on the first's, scaled to their own lattices. These barriers are for a periodic cell, and none has been checked against a measurement. In AlN eight defects' effects on one changed by 100% of their mean size, on average, in a cell of twice the area."], "members": [{"member": "−3%", "r²SCAN+rVV10": 145.5, "r²SCAN": 143.7, "PBEsol": 134.3, "LDA": 142.8, "HSE06": 140.3}, {"member": "0%", "r²SCAN+rVV10": 104.2, "r²SCAN": 104.1, "PBEsol": 94.4, "LDA": 100.0, "HSE06": 101.8}], "agreement": {"margin": 2.0, "all methods": {"on_each_member's_sign": {"agree": 2, "disagree": 0}, "on_each_pair's_order": {"agree": 1, "disagree": 0}}, "r²SCAN against r²SCAN+rVV10": {"on_each_member's_sign": {"agree": 2, "disagree": 0}, "on_each_pair's_order": {"agree": 1, "disagree": 0}, "mean_difference": -0.95, "mean_absolute_difference_as_percent_of_the_mean_size": 0.8, "mean_absolute_difference_in_changes_between_members_as_percent_of_their_mean_size": 4.1}, "PBEsol against r²SCAN+rVV10": {"on_each_member's_sign": {"agree": 2, "disagree": 0}, "on_each_pair's_order": {"agree": 1, "disagree": 0}, "mean_difference": -10.5, "mean_absolute_difference_as_percent_of_the_mean_size": 8.4, "mean_absolute_difference_in_changes_between_members_as_percent_of_their_mean_size": 3.4}, "LDA against r²SCAN+rVV10": {"on_each_member's_sign": {"agree": 2, "disagree": 0}, "on_each_pair's_order": {"agree": 1, "disagree": 0}, "mean_difference": -3.45, "mean_absolute_difference_as_percent_of_the_mean_size": 2.8, "mean_absolute_difference_in_changes_between_members_as_percent_of_their_mean_size": 3.6}, "HSE06 against r²SCAN+rVV10": {"on_each_member's_sign": {"agree": 2, "disagree": 0}, "on_each_pair's_order": {"agree": 1, "disagree": 0}, "mean_difference": -3.8, "mean_absolute_difference_as_percent_of_the_mean_size": 3.0, "mean_absolute_difference_in_changes_between_members_as_percent_of_their_mean_size": 6.8}}}]}